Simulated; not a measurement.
{"material": "F-43m TmNiSb(110) on F-43m AlP(110)", "family": "junctions of semiconductors and insulators", "design": {"substrate": "AlP", "film": "TmNiSb", "fit": 1}, "method": "One abrupt interface between two stoichiometric slabs in vacuum, at 0 K, with the film strained to the substrate. Indices are on the axes of each space group's standard setting. Each crystal was relaxed beforehand in r²SCAN+rVV10 in VASP. The learned potential PET-MAD ranked its faces and endings, and with D3 chose the arrangement, and but for magnetic metals and some other magnets set the film's thinning and inner displacements and each slab's far face, which DFT holds as they are. r²SCAN+rVV10 in our DFT code (PAW, 480 eV, dipole correction) relaxed up to 6 Å on each side of the interface, and the same atoms of each slab alone, for up to three pairs of endings. The values are those of the pair with the highest work of separation less the cost of its two cuts, which is the potential's less what the bare slabs gain in DFT. Band edges are those of the unstrained bulk crystals in HSE06, plus any spin–orbit shift from r²SCAN in VASP, lined up by the atoms' potentials in each slab's middle, and followed to the interface along any field there.", "check_against_measurements": {"summary": "The valence offsets were compared with published measurements on 103 pairs, whatever face was measured, and the conduction offsets on 40, many of them derived from measured gaps. They were 0.91 and 0.93 eV off (root mean square). Half of the valence offsets were within 0.38 eV, but 19 missed by over 1 eV, and the worst by 3.9 eV. Sorted afterwards, those with a face that is said to be made neutral by a partly filled plane, or with a warning of a field, did no better than predicting no change, and those with a gap of over 6 eV were about 1.2 eV off. The work and the dipole are unchecked. About a fifth of the library was added after this comparison: most of its magnets, ordered alloys and semimetals, every crystal of over 24 atoms, and those with Pr, Nd or a noble gas.", "properties": {"valence offset": {"bar": "missed, with a mean error in a change of 0.92 eV, against a bar of 0.35 and 1.76 for predicting no change", "least_change_taken_as_resolved": "0.95 eV"}, "conduction offset": {"bar": "missed, with a mean error in a change of 0.70 eV, against a bar of 0.35 and 1.42 for predicting no change", "least_change_taken_as_resolved": "0.95 eV"}}}, "known_limit": "Where our DFT code holds a lanthanide's 4f shell in the core, it uses pslibrary's PAW files with an added f projector. That projector was set by agreement with VASP, so a repeat in VASP isn't wholly independent. Our DFT code often warns that a k-mesh, which is shifted off Γ, lacks the crystal's symmetry. For 107 bulk crystals with that warning, the HSE06 gaps were within 0.1 eV of VASP's. Its effect on the slabs is untested.", "warnings": ["The 4f electrons of Tm are held in the core, as for a trivalent atom, by pslibrary's PAW files with an added f projector that was set by agreement with VASP.", "Nothing tests how far the two crystals would react in time, or whether this interface could be grown. Other faces, endings or oxygen contents can give very different values."], "substrate": {"formula": "AlP", "space_group": "F-43m", "lattice_lengths_A": [5.464, 5.464, 5.464], "face": "(110)", "cells_in_the_ending": 1, "outer_planes_before_relaxing": "AlP, AlP at 1.9 Å", "on_the_relaxed_bare_face": "each element's outermost atom lies at a depth of 0.0 Å for P and 0.6 Å for Al", "hse06_gap_eV": 2.27, "r2scan_rvv10_gap_without_spin_orbit_coupling_eV": 1.86, "spin_orbit_coupling_included": false, "bare_ionisation_energy_eV": 6.28, "bare_electron_affinity_eV": 4.02}, "film": {"formula": "TmNiSb", "space_group": "F-43m", "lattice_lengths_A": [6.233, 6.233, 6.233], "face": "(110)", "cells_in_the_ending": 1, "outer_planes_before_relaxing": "TmNiSb, TmNiSb at 2.2 Å", "on_the_relaxed_bare_face": "each element's outermost atom lies at a depth of 0.0 Å for Sb, 0.1 Å for Tm and 0.3 Å for Ni", "note": "The lattice lengths are the unstrained crystal's, and the bare levels the strained film's.", "hse06_gap_eV": 0.38, "r2scan_rvv10_gap_without_spin_orbit_coupling_eV": 0.36, "spin_orbit_coupling_included": true, "bare_ionisation_energy_eV": 3.94, "bare_electron_affinity_eV": 3.56}, "fit": "3 cells of TmNiSb(110) on 4 of AlP(110), with [1-1-2] along [1-10], in 84.4 Å² and 170 atoms; the film is strained by +1.2% and +1.2% in the plane and −0.8% along its normal", "values": {"valence_offset_eV": 1.41, "conduction_offset_eV": -0.47, "work_of_separation_J_per_m2": 1.51, "shortest_distance_across_A": 2.33, "interface_dipole_eV": -0.93, "alignment": "straddling (type I), with the lower conduction edge in TmNiSb and the higher valence edge in TmNiSb"}, "standard_errors": {}, "definitions": {"valence_offset_eV": "The film's valence edge less the substrate's.", "conduction_offset_eV": "The film's conduction edge less the substrate's.", "work_of_separation_J_per_m2": "The energy to part the interface into two relaxed slabs, with the film still strained.", "shortest_distance_across_A": "The shortest distance between an atom of the substrate and one of the film.", "interface_dipole_eV": "How far joining raises the film's levels against the substrate's, from where a common vacuum level puts them."}, "search": ["the learned potential PET-MAD, with D3's dispersion, relaxed 32 placings, and has a work of separation of 1.43 J/m² for this one", "AlP ends, before relaxing and in one cell of its face, in AlP, AlP at 1.9 Å", "TmNiSb ends, before relaxing and in one cell of its face, in TmNiSb, TmNiSb at 2.2 Å", "the potential has no spin, and was given Y in place of Tm"], "other_endings": [], "bonding": "shortest distance across 2.33 Å (Ni–P, the film's atom first); contacts within 1.17 times their covalent radii and 0.7 Å of both atoms' shortest: Ni–P 2.4 per nm² at 2.33–2.35 Å, Ni–Al 2.4 per nm² at 2.38–2.41 Å, Tm–P 4.7 per nm² at 2.67–2.97 Å, Sb–P 1.2 per nm² at 2.72 Å, Sb–Al 4.7 per nm² at 2.89–3.03 Å, Tm–Al 3.6 per nm² at 2.98–3.11 Å", "structure": {"cell_A": [[7.727, 0.0, 0.0], [0.0, 10.927, 0.0], [0.0, 0.0, 53.76]], "symbols": "Al P Al P Al P Al P Al P Al P Al P Al P Al P Al P Al P Al P Al P Al P Al P Al P Al P Al P Al P Al P Al P Al P Al P Al P Al P Al P Al P Al P Al P Al P Al P Al P Al P Al P Al P Al P Al P Al P Al P Al P Tm Ni Sb Tm Ni Sb Tm Ni Sb Tm Ni Sb Tm Ni Sb Tm Ni Sb Tm Ni Sb Tm Ni Sb Tm Ni Sb Tm Ni Sb Tm Ni Sb Tm Ni Sb Tm Ni Sb Tm Ni Sb Tm Ni Sb Tm Ni Sb Tm Ni Sb Tm Ni Sb Tm Ni Sb Tm Ni Sb Tm Ni Sb Tm Ni Sb Tm Ni Sb Tm Ni Sb Tm Ni Sb Tm Ni Sb Tm Ni Sb Tm Ni Sb Tm Ni Sb Tm Ni Sb", "substrate_atoms": 80, "positions_from_the_learned_potential_A": [[1.93, 2.33, 7.65], [7.72, 1.22, 7.04], [7.73, 0.0, 9.06], [1.93, 4.1, 9.16], [1.93, 2.72, 11.09], [0.0, 1.34, 11.05], [0.0, 0.0, 13.0], [1.93, 4.1, 13.0], [1.93, 2.73, 14.93], [0.0, 1.37, 14.93], [0.0, 0.0, 16.86], [1.93, 4.1, 16.86], [1.93, 2.73, 18.8], [0.0, 1.37, 18.8], [7.72, 0.02, 20.74], [1.9, 4.01, 20.77], [1.93, 2.61, 22.7], [7.64, 1.34, 22.78], [7.34, 10.56, 24.47], [2.0, 4.01, 24.62], [1.93, 7.79, 7.65], [7.72, 6.69, 7.04], [7.73, 5.47, 9.06], [1.93, 9.56, 9.16], [1.93, 8.18, 11.09], [0.0, 6.81, 11.05], [0.0, 5.46, 13.0], [1.93, 9.56, 13.0], [1.93, 8.2, 14.93], [0.0, 6.83, 14.93], [0.0, 5.46, 16.86], [1.93, 9.56, 16.86], [1.93, 8.2, 18.8], [0.0, 6.83, 18.8], [0.04, 5.46, 20.7], [1.94, 9.61, 20.74], [1.92, 8.3, 22.7], [0.05, 6.84, 22.62], [0.17, 5.56, 24.58], [1.93, 9.88, 24.57], [5.79, 2.33, 7.65], [3.86, 1.22, 7.04], [3.86, 0.0, 9.06], [5.79, 4.1, 9.16], [5.8, 2.72, 11.09], [3.86, 1.34, 11.05], [3.86, 0.0, 13.0], [5.8, 4.1, 13.0], [5.8, 2.73, 14.93], [3.86, 1.37, 14.93], [3.86, 0.0, 16.86], [5.8, 4.1, 16.86], [5.8, 2.73, 18.8], [3.86, 1.37, 18.8], [3.89, 0.01, 20.7], [5.81, 4.15, 20.72], [5.86, 2.89, 22.7], [3.98, 1.48, 22.6], [4.1, 10.86, 24.3], [5.92, 4.15, 24.75], [5.79, 7.79, 7.65], [3.86, 6.69, 7.04], [3.86, 5.47, 9.06], [5.79, 9.56, 9.16], [5.8, 8.18, 11.09], [3.86, 6.81, 11.05], [3.86, 5.46, 13.0], [5.8, 9.56, 13.0], [5.8, 8.2, 14.93], [3.86, 6.83, 14.93], [3.86, 5.46, 16.86], [5.8, 9.56, 16.86], [5.8, 8.2, 18.8], [3.86, 6.83, 18.8], [3.8, 5.4, 20.67], [5.81, 9.56, 20.7], [5.73, 8.0, 22.46], [3.74, 6.78, 22.55], [3.76, 5.72, 24.66], [5.57, 9.05, 24.47], [1.93, 5.66, 46.67], [1.84, 2.87, 46.47], [4.52, 7.5, 46.72], [5.75, 5.63, 44.42], [3.16, 6.54, 44.42], [0.62, 7.47, 44.44], [1.89, 5.63, 42.19], [7.05, 6.55, 42.19], [7.05, 3.82, 42.19], [0.6, 1.99, 40.0], [3.19, 6.55, 40.0], [0.61, 7.46, 40.0], [1.89, 5.63, 37.81], [7.05, 6.55, 37.81], [7.05, 3.82, 37.81], [5.75, 5.63, 35.63], [3.19, 6.55, 35.63], [3.18, 3.82, 35.63], [1.89, 5.63, 33.44], [1.9, 2.91, 33.44], [7.05, 3.82, 33.44], [5.76, 5.62, 31.24], [3.19, 6.58, 31.27], [0.6, 7.49, 31.24], [1.85, 5.62, 29.12], [7.07, 6.58, 29.08], [7.02, 3.79, 28.96], [5.78, 5.8, 26.89], [3.2, 6.43, 26.92], [0.72, 7.34, 26.77], [4.5, 2.02, 46.67], [4.42, 10.16, 46.47], [7.09, 3.85, 46.72], [0.6, 1.99, 44.42], [5.74, 2.89, 44.42], [3.19, 3.82, 44.44], [4.46, 1.99, 42.19], [1.9, 2.91, 42.19], [1.9, 0.18, 42.19], [3.17, 9.28, 40.0], [5.76, 2.91, 40.0], [3.18, 3.82, 40.0], [4.46, 1.99, 37.81], [1.9, 2.91, 37.81], [1.9, 0.18, 37.81], [0.6, 1.99, 35.63], [5.76, 2.91, 35.63], [5.76, 0.18, 35.63], [4.46, 1.99, 33.44], [4.47, 10.19, 33.44], [1.9, 0.18, 33.44], [0.61, 1.97, 31.18], [5.78, 2.89, 31.23], [3.18, 3.8, 31.24], [4.44, 1.97, 29.07], [1.79, 2.84, 28.84], [1.89, 0.15, 28.79], [0.58, 2.17, 26.45], [5.69, 3.04, 26.77], [3.25, 3.87, 27.01], [7.08, 9.31, 46.67], [6.99, 6.52, 46.47], [1.94, 0.21, 46.72], [3.17, 9.28, 44.42], [0.59, 10.18, 44.42], [5.77, 0.18, 44.44], [7.04, 9.28, 42.19], [4.47, 10.19, 42.19], [4.47, 7.46, 42.19], [5.75, 5.63, 40.0], [0.61, 10.19, 40.0], [5.76, 0.18, 40.0], [7.04, 9.28, 37.81], [4.47, 10.19, 37.81], [4.47, 7.46, 37.81], [3.17, 9.28, 35.63], [0.61, 10.19, 35.63], [0.61, 7.46, 35.63], [7.04, 9.28, 33.44], [7.05, 6.55, 33.44], [4.47, 7.46, 33.44], [3.16, 9.32, 31.19], [0.59, 10.19, 31.16], [5.77, 0.15, 31.2], [7.07, 9.29, 28.88], [4.48, 10.19, 28.94], [4.47, 7.46, 29.09], [3.49, 9.0, 26.6], [0.74, 10.23, 26.53], [5.71, 0.45, 26.74]], "relaxed_positions_A": [[1.93, 2.33, 7.65], [7.72, 1.22, 7.04], [7.73, 0.0, 9.06], [1.93, 4.1, 9.16], [1.93, 2.72, 11.09], [0.0, 1.34, 11.05], [0.0, 0.0, 13.0], [1.93, 4.1, 13.0], [1.93, 2.73, 14.93], [0.0, 1.37, 14.93], [0.0, 0.0, 16.86], [1.93, 4.1, 16.86], [1.93, 2.73, 18.8], [0.0, 1.37, 18.8], [7.72, 0.02, 20.76], [1.9, 4.0, 20.77], [1.92, 2.63, 22.73], [7.64, 1.34, 22.78], [7.37, 10.6, 24.5], [1.97, 3.98, 24.69], [1.93, 7.79, 7.65], [7.72, 6.69, 7.04], [7.73, 5.47, 9.06], [1.93, 9.56, 9.16], [1.93, 8.18, 11.09], [0.0, 6.81, 11.05], [0.0, 5.46, 13.0], [1.93, 9.56, 13.0], [1.93, 8.2, 14.93], [0.0, 6.83, 14.93], [0.0, 5.46, 16.86], [1.93, 9.56, 16.86], [1.93, 8.2, 18.8], [0.0, 6.83, 18.8], [0.05, 5.46, 20.72], [1.94, 9.6, 20.75], [1.93, 8.31, 22.74], [0.07, 6.83, 22.64], [0.16, 5.54, 24.61], [1.95, 9.89, 24.59], [5.79, 2.33, 7.65], [3.86, 1.22, 7.04], [3.86, 0.0, 9.06], [5.79, 4.1, 9.16], [5.8, 2.72, 11.09], [3.86, 1.34, 11.05], [3.86, 0.0, 13.0], [5.8, 4.1, 13.0], [5.8, 2.73, 14.93], [3.86, 1.37, 14.93], [3.86, 0.0, 16.86], [5.8, 4.1, 16.86], [5.8, 2.73, 18.8], [3.86, 1.37, 18.8], [3.89, 0.01, 20.73], [5.81, 4.14, 20.73], [5.86, 2.9, 22.73], [3.97, 1.48, 22.62], [4.13, 10.89, 24.35], [5.89, 4.16, 24.77], [5.79, 7.79, 7.65], [3.86, 6.69, 7.04], [3.86, 5.47, 9.06], [5.79, 9.56, 9.16], [5.8, 8.18, 11.09], [3.86, 6.81, 11.05], [3.86, 5.46, 13.0], [5.8, 9.56, 13.0], [5.8, 8.2, 14.93], [3.86, 6.83, 14.93], [3.86, 5.46, 16.86], [5.8, 9.56, 16.86], [5.8, 8.2, 18.8], [3.86, 6.83, 18.8], [3.8, 5.41, 20.7], [5.81, 9.55, 20.71], [5.73, 7.99, 22.5], [3.74, 6.77, 22.58], [3.75, 5.73, 24.71], [5.59, 9.07, 24.5], [1.92, 5.67, 46.55], [1.83, 2.88, 46.36], [4.51, 7.5, 46.6], [5.74, 5.64, 44.3], [3.15, 6.54, 44.3], [0.6, 7.47, 44.32], [1.88, 5.64, 42.07], [7.04, 6.55, 42.07], [7.04, 3.82, 42.07], [0.59, 2.0, 39.88], [3.17, 6.55, 39.88], [0.6, 7.46, 39.88], [1.88, 5.64, 37.7], [7.04, 6.55, 37.7], [7.04, 3.82, 37.7], [5.74, 5.64, 35.51], [3.17, 6.55, 35.51], [3.17, 3.82, 35.51], [1.88, 5.64, 33.32], [1.89, 2.91, 33.32], [7.04, 3.82, 33.32], [5.75, 5.63, 31.17], [3.18, 6.58, 31.2], [0.58, 7.51, 31.17], [1.82, 5.64, 29.1], [7.06, 6.6, 29.04], [7.01, 3.82, 28.96], [5.78, 5.79, 26.88], [3.23, 6.44, 26.95], [0.72, 7.34, 26.8], [4.49, 2.03, 46.55], [4.41, 10.16, 46.36], [7.08, 3.86, 46.6], [0.59, 2.0, 44.3], [5.73, 2.9, 44.3], [3.18, 3.83, 44.32], [4.45, 2.0, 42.07], [1.89, 2.91, 42.07], [1.89, 0.18, 42.07], [3.16, 9.28, 39.88], [5.75, 2.91, 39.88], [3.17, 3.82, 39.88], [4.45, 2.0, 37.7], [1.89, 2.91, 37.7], [1.89, 0.18, 37.7], [0.59, 2.0, 35.51], [5.75, 2.91, 35.51], [5.75, 0.18, 35.51], [4.45, 2.0, 33.32], [4.46, 10.2, 33.32], [1.89, 0.18, 33.32], [0.59, 1.97, 31.12], [5.76, 2.9, 31.16], [3.17, 3.81, 31.17], [4.43, 1.97, 29.05], [1.82, 2.87, 28.9], [1.89, 0.16, 28.78], [0.56, 2.18, 26.56], [5.7, 3.08, 26.82], [3.26, 3.9, 27.08], [7.07, 9.31, 46.55], [6.98, 6.52, 46.36], [1.93, 0.22, 46.6], [3.16, 9.28, 44.3], [0.58, 10.18, 44.3], [5.76, 0.19, 44.32], [7.03, 9.28, 42.07], [4.46, 10.2, 42.07], [4.46, 7.46, 42.07], [5.74, 5.64, 39.88], [0.6, 10.2, 39.88], [5.75, 0.18, 39.88], [7.03, 9.28, 37.7], [4.46, 10.2, 37.7], [4.46, 7.46, 37.7], [3.16, 9.28, 35.51], [0.6, 10.2, 35.51], [0.6, 7.46, 35.51], [7.03, 9.28, 33.32], [7.04, 6.55, 33.32], [4.46, 7.46, 33.32], [3.16, 9.32, 31.11], [0.59, 10.19, 31.09], [5.76, 0.15, 31.13], [7.06, 9.29, 28.83], [4.49, 10.19, 28.91], [4.47, 7.47, 29.05], [3.48, 8.98, 26.58], [0.74, 10.23, 26.57], [5.66, 0.48, 26.75]], "largest_force_eV_per_A": 0.009}, "run_times": ["structure search with the learned potential PET-MAD and D3 (170 atoms): 272 s on 16 vCPUs (AMD EPYC).", "r²SCAN+rVV10 potentials and edges of a bulk crystal in our DFT code, 2 runs (2 to 3 atoms): 7 to 12 s each on 16 vCPUs (AMD EPYC).", "HSE06 band edges of a bulk crystal in our DFT code (2 atoms): 4 s on 16 vCPUs (AMD EPYC).", "HSE06 band edges of a bulk crystal in our DFT code (3 atoms): 15 s on 16 vCPUs (AMD EPYC).", "r²SCAN+rVV10 relaxation of a slab in our DFT code, 3 runs (80 to 170 atoms): 82 to 514 s each on 16 vCPUs (Intel Xeon).", "r²SCAN+rVV10 single point of a slab in our DFT code, 3 runs (80 to 170 atoms): 21 to 486 s each on 16 vCPUs (AMD EPYC, Intel Xeon)."]}